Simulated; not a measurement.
{"material": "Pnma PtSi(101) on Pm-3m KMgH₃(110)", "family": "metals on semiconductors and insulators", "design": {"substrate": "KMgH3", "film": "PtSi", "fit": 1}, "method": "One abrupt interface between two stoichiometric slabs in vacuum, at 0 K, with the film strained to the substrate. Indices are on the axes of each space group's standard setting. Each crystal was relaxed beforehand in r²SCAN+rVV10 in VASP. The learned potential PET-MAD ranked its faces and endings, and with D3 chose the arrangement, and but for magnetic metals and some other magnets set the film's thinning and inner displacements and each slab's far face, which DFT holds as they are. r²SCAN+rVV10 in our DFT code (PAW, 480 eV, dipole correction) relaxed up to 6 Å on each side of the interface, and the same atoms of each slab alone, for up to three pairs of endings. The values are those of the pair with the highest work of separation less the cost of its two cuts, which is the potential's less what the bare slabs gain in DFT. Band edges are those of the unstrained bulk crystals in HSE06, plus any spin–orbit shift from r²SCAN in VASP, lined up by the atoms' potentials in each slab's middle, and followed to the interface along any field there.", "check_against_measurements": {"summary": "The barriers were compared with published measurements on 249 pairs, whatever face was measured and with a pair's two barriers related by its measured gap, and were 0.45 eV off for electrons and 0.53 for holes (root mean square), with the largest misses on wide gaps. Their differences between two substrates under one metal beat predicting none, though for electrons only narrowly without the gaps of over 5 eV, but those between two metals on one substrate didn't: they were 0.44 eV off against 0.38, though 70% of those measured at 0.2 eV or more had the right sign. The works were compared with those of 62 pairs, mostly from liquid drops on ceramics or glass and then raised by 28% (the median by which the solid metals' calculated surface energies exceed their liquids' measured surface tensions), and were 0.76 J/m² too high on average, most of all on nitrides, SiC and diamond, and their differences were worse than predicting none (1.04 against 0.54 J/m²). The dipole is unchecked. Where two metals' barriers were calculated to differ by 0.65 eV or more, the measured difference was typically a third of that, so a ranking of metals is the calculation's, and may not hold in real contacts. The 25 electron barriers that were calculated at 0.6 eV or less, with 1.5 eV or more for holes, were 0.5 eV too low on average. About a fifth of the library was added after this comparison: most of its magnets, ordered alloys and semimetals, every crystal of over 24 atoms, and those with Pr, Nd or a noble gas. Eleven electron barriers with those metals, seven of them Cr's, were then 0.77 eV off, or 0.43 without Cr on BN, which was 2.2 eV too low. Three more were stopped unfinished.", "properties": {"electron barrier": {"bar": "missed, with an error in a change of substrate of 0.63 eV, against a bar of 0.40 and 1.31 for predicting no change", "least_change_taken_as_resolved": "0.65 eV"}, "hole barrier": {"bar": "missed, with an error in a change of substrate of 0.80 eV, against a bar of 0.40 and 1.71 for predicting no change", "least_change_taken_as_resolved": "0.8 eV"}}, "failed": {"a barrier's change between two metals on one substrate": "an error of 0.44 eV, against a bar of 0.40 and 0.38 for predicting no change", "work of separation": "an error in a change of 1.04 J/m², against a bar of 0.45 and 0.54 for predicting no change"}}, "known_limit": "Against measurements of liquid metals on crystals with a gap, this method's works of separation did worse than predicting no change. They are those of ideal, clean faces, and can be many times the measured ones, above all on diamond, SiC and nitrides.", "warnings": ["Nothing tests how far the two crystals would react in time, or whether this interface could be grown. Other faces, endings or oxygen contents can give very different values."], "caution": "Some of these results are doubtful; see the notes after them.", "substrate": {"formula": "KMgH3", "space_group": "Pm-3m", "lattice_lengths_A": [3.974, 3.974, 3.974], "face": "(110)", "cells_in_the_ending": 1, "outer_planes_before_relaxing": "H, KMgH at 1.4 Å, H₂ at 2.8 Å (the cut goes through a plane of H₂, and leaves it partly filled, with H)", "on_the_relaxed_bare_face": "each element's outermost atom lies at a depth of 0.0 Å for H, 1.0 Å for K and 1.4 Å for Mg", "hse06_gap_eV": 3.62, "r2scan_rvv10_gap_without_spin_orbit_coupling_eV": 3.22, "spin_orbit_coupling_included": false, "bare_ionisation_energy_eV": 5.9, "bare_electron_affinity_eV": 2.28}, "film": {"formula": "PtSi", "space_group": "Pnma", "lattice_lengths_A": [5.611, 3.606, 5.932], "face": "(101)", "cells_in_the_ending": 1, "outer_planes_before_relaxing": "Pt₂Si, Si at 0.9 Å, Si at 1.7 Å, Pt₂Si at 2.5 Å", "on_the_relaxed_bare_face": "each element's outermost atom lies at a depth of 0.0 Å for Si and 0.1 Å for Pt", "note": "The lattice lengths are the unstrained crystal's, and the bare levels the strained film's.", "bare_work_function_eV": 5.05}, "fit": "3 cells of PtSi(101) on 4 of KMgH₃(110), with [10-1] along [001], in 89.3 Å² and 212 atoms; the film is strained by +3.9% and −2.7% in the plane and −0.9% along its normal", "values": {"electron_barrier_eV": 1.52, "hole_barrier_eV": 2.09, "work_of_separation_J_per_m2": 1.74, "shortest_distance_across_A": 1.64, "interface_dipole_eV": 1.25}, "standard_errors": {}, "definitions": {"electron_barrier_eV": "The substrate's conduction edge less the Fermi level.", "hole_barrier_eV": "The Fermi level less the substrate's valence edge.", "work_of_separation_J_per_m2": "The energy to part the interface into two relaxed slabs, with the film still strained.", "shortest_distance_across_A": "The shortest distance between an atom of the substrate and one of the film.", "interface_dipole_eV": "How far joining raises the film's levels against the substrate's, from where a common vacuum level puts them."}, "search": ["the learned potential PET-MAD, with D3's dispersion, relaxed 32 placings, and has a work of separation of 1.77 J/m² for this one", "KMgH₃ ends, before relaxing and in one cell of its face, in H, KMgH at 1.4 Å, H₂ at 2.8 Å (the cut goes through a plane of H₂, and leaves it partly filled, with H)", "PtSi ends, before relaxing and in one cell of its face, in Pt₂Si, Si at 0.9 Å, Si at 1.7 Å, Pt₂Si at 2.5 Å"], "other_endings": [], "bonding": "shortest distance across 1.64 Å (Pt–H, the film's atom first); contacts within 1.17 times their covalent radii and 0.7 Å of both atoms' shortest: Pt–H 4.5 per nm² at 1.64–1.65 Å, Pt–Mg 2.2 per nm² at 2.70–2.72 Å, Si–K 4.5 per nm² at 3.17–3.49 Å", "structure": {"cell_A": [[7.947, 0.0, 0.0], [0.0, 11.239, 0.0], [0.0, 0.0, 44.8]], "symbols": "H K Mg H H H K Mg H H H K Mg H H H K Mg H H H K Mg H H H K Mg H H H K Mg H H H K Mg H H H K Mg H H H K Mg H H H K Mg H H H K Mg H H H K Mg H H H K Mg H H H K Mg H H H K Mg H H H K Mg H H H K Mg H H H K Mg H H H K Mg H H H K Mg H H H K Mg H H H K Mg H H H K Mg H H H K Mg H H H K Mg H H H K Mg H H H K Mg H H Pt Pt Si Si Si Si Pt Pt Pt Pt Si Si Si Si Pt Pt Pt Pt Si Si Si Si Pt Pt Pt Pt Si Si Si Si Pt Pt Pt Pt Si Si Si Si Pt Pt Pt Pt Si Si Si Si Pt Pt Pt Pt Si Si Si Si Pt Pt Pt Pt Si Si Si Si Pt Pt Pt Pt Si Si Si Si Pt Pt", "substrate_atoms": 140, "positions_from_the_learned_potential_A": [[1.99, 4.11, 6.81], [7.95, 11.14, 7.83], [1.99, 2.91, 8.17], [7.94, 2.63, 8.16], [1.98, 1.32, 9.35], [1.98, 4.16, 9.58], [7.95, 2.78, 10.88], [1.99, 11.23, 10.84], [7.95, 0.01, 10.86], [1.99, 4.21, 12.26], [1.99, 1.4, 12.26], [0.0, 0.0, 13.67], [1.99, 2.81, 13.67], [0.0, 2.81, 13.67], [1.99, 1.4, 15.07], [1.99, 4.21, 15.07], [0.0, 2.81, 16.48], [1.99, 0.0, 16.48], [0.0, 0.0, 16.48], [1.99, 4.21, 17.88], [1.99, 1.4, 17.88], [0.0, 0.0, 19.29], [1.99, 2.81, 19.29], [0.0, 2.81, 19.29], [1.99, 1.4, 20.68], [1.99, 4.22, 20.68], [0.01, 2.81, 22.07], [1.99, 0.0, 22.07], [7.94, 0.01, 22.08], [2.01, 4.23, 23.45], [2.0, 1.39, 23.45], [7.92, 0.12, 24.77], [2.03, 2.81, 24.84], [0.09, 2.81, 24.7], [2.12, 4.54, 25.92], [1.99, 9.73, 6.81], [7.95, 5.52, 7.83], [1.99, 8.53, 8.17], [7.94, 8.25, 8.16], [1.98, 6.94, 9.35], [1.98, 9.78, 9.58], [7.95, 8.4, 10.88], [1.99, 5.61, 10.84], [7.95, 5.62, 10.86], [1.99, 9.83, 12.26], [1.99, 7.02, 12.26], [0.0, 5.62, 13.67], [1.99, 8.43, 13.67], [0.0, 8.43, 13.67], [1.99, 7.02, 15.07], [1.99, 9.83, 15.07], [0.0, 8.43, 16.48], [1.99, 5.62, 16.48], [0.0, 5.62, 16.48], [1.99, 9.83, 17.88], [1.99, 7.02, 17.88], [0.0, 5.62, 19.29], [1.99, 8.43, 19.29], [0.0, 8.43, 19.29], [1.99, 7.03, 20.71], [1.99, 9.83, 20.71], [7.94, 8.43, 22.1], [2.0, 5.61, 22.07], [7.95, 5.62, 22.07], [1.99, 9.87, 23.58], [1.98, 6.99, 23.58], [7.94, 5.52, 24.75], [1.95, 8.43, 24.92], [7.92, 8.43, 24.72], [2.11, 1.05, 25.93], [5.96, 4.11, 6.81], [3.97, 11.14, 7.83], [5.96, 2.91, 8.17], [3.97, 2.63, 8.16], [5.96, 1.32, 9.35], [5.96, 4.16, 9.58], [3.97, 2.78, 10.88], [5.96, 11.23, 10.84], [3.97, 0.01, 10.86], [5.96, 4.21, 12.26], [5.96, 1.4, 12.26], [3.97, 0.0, 13.67], [5.96, 2.81, 13.67], [3.97, 2.81, 13.67], [5.96, 1.4, 15.07], [5.96, 4.21, 15.07], [3.97, 2.81, 16.48], [5.96, 0.0, 16.48], [3.97, 0.0, 16.48], [5.96, 4.21, 17.88], [5.96, 1.4, 17.88], [3.97, 0.0, 19.29], [5.96, 2.81, 19.29], [3.97, 2.81, 19.29], [5.96, 1.41, 20.7], [5.96, 4.21, 20.7], [3.97, 2.81, 22.06], [5.96, 11.22, 22.07], [3.98, 11.23, 22.09], [5.95, 4.24, 23.56], [5.95, 1.39, 23.55], [4.0, 11.23, 24.85], [5.9, 2.81, 24.88], [3.94, 2.81, 24.68], [5.92, 6.67, 25.94], [5.96, 9.73, 6.81], [3.97, 5.52, 7.83], [5.96, 8.53, 8.17], [3.97, 8.25, 8.16], [5.96, 6.94, 9.35], [5.96, 9.78, 9.58], [3.97, 8.4, 10.88], [5.96, 5.61, 10.84], [3.97, 5.62, 10.86], [5.96, 9.83, 12.26], [5.96, 7.02, 12.26], [3.97, 5.62, 13.67], [5.96, 8.43, 13.67], [3.97, 8.43, 13.67], [5.96, 7.02, 15.07], [5.96, 9.83, 15.07], [3.97, 8.43, 16.48], [5.96, 5.62, 16.48], [3.97, 5.62, 16.48], [5.96, 9.83, 17.88], [5.96, 7.02, 17.88], [3.97, 5.62, 19.29], [5.96, 8.43, 19.29], [3.97, 8.43, 19.29], [5.96, 7.03, 20.68], [5.96, 9.83, 20.68], [3.98, 8.43, 22.11], [5.95, 5.63, 22.07], [3.98, 5.63, 22.08], [5.97, 9.86, 23.49], [5.96, 7.0, 23.49], [3.98, 5.65, 24.85], [5.98, 8.43, 24.94], [4.01, 8.43, 24.77], [5.92, 10.18, 25.94], [7.03, 2.78, 37.87], [3.01, 0.9, 37.83], [0.59, 0.91, 37.99], [5.35, 0.9, 37.26], [3.23, 2.78, 36.45], [7.92, 2.78, 35.72], [5.5, 2.78, 35.47], [1.46, 0.91, 35.47], [3.13, 2.78, 33.98], [7.09, 0.9, 33.92], [4.7, 0.91, 33.83], [1.47, 0.91, 33.08], [7.34, 2.77, 32.38], [4.12, 2.76, 31.61], [1.74, 2.8, 31.51], [5.67, 0.87, 31.48], [7.33, 2.74, 30.01], [3.39, 0.91, 29.91], [0.96, 0.9, 29.78], [5.7, 0.9, 28.99], [3.63, 2.78, 28.1], [0.33, 2.78, 27.64], [5.95, 2.78, 27.56], [1.94, 0.98, 27.56], [7.03, 6.52, 37.87], [3.01, 4.65, 37.83], [0.59, 4.65, 37.99], [5.35, 4.65, 37.26], [3.23, 6.52, 36.45], [7.92, 6.52, 35.72], [5.5, 6.52, 35.47], [1.46, 4.65, 35.47], [3.13, 6.53, 33.98], [7.09, 4.64, 33.92], [4.7, 4.65, 33.83], [1.47, 4.66, 33.08], [7.34, 6.51, 32.38], [4.12, 6.5, 31.63], [1.72, 6.54, 31.52], [5.67, 4.62, 31.48], [7.34, 6.49, 29.98], [3.39, 4.7, 29.91], [0.96, 4.61, 29.77], [5.69, 4.65, 28.99], [3.63, 6.56, 28.17], [0.49, 6.55, 27.72], [6.04, 6.58, 27.57], [1.94, 4.57, 27.56], [7.03, 10.27, 37.87], [3.01, 8.39, 37.83], [0.59, 8.4, 37.99], [5.35, 8.4, 37.26], [3.23, 10.27, 36.45], [7.92, 10.27, 35.72], [5.5, 10.27, 35.47], [1.46, 8.4, 35.47], [3.13, 10.27, 33.98], [7.09, 8.39, 33.92], [4.7, 8.4, 33.83], [1.47, 8.41, 33.08], [7.34, 10.26, 32.38], [4.12, 10.26, 31.64], [1.72, 10.3, 31.52], [5.7, 8.36, 31.52], [7.34, 10.23, 29.98], [3.41, 8.43, 30.02], [0.98, 8.38, 29.81], [5.69, 8.4, 29.07], [3.63, 10.25, 28.17], [0.5, 10.23, 27.72], [6.04, 10.23, 27.57], [2.03, 8.39, 27.64]], "relaxed_positions_A": [[1.99, 4.11, 6.81], [7.95, 11.14, 7.83], [1.99, 2.91, 8.17], [7.94, 2.63, 8.16], [1.98, 1.32, 9.35], [1.98, 4.16, 9.58], [7.95, 2.78, 10.88], [1.99, 11.23, 10.84], [7.95, 0.01, 10.86], [1.99, 4.21, 12.26], [1.99, 1.4, 12.26], [0.0, 0.0, 13.67], [1.99, 2.81, 13.67], [0.0, 2.81, 13.67], [1.99, 1.4, 15.07], [1.99, 4.21, 15.07], [0.0, 2.81, 16.48], [1.99, 0.0, 16.48], [0.0, 0.0, 16.48], [1.99, 4.21, 17.88], [1.99, 1.4, 17.88], [0.0, 0.0, 19.29], [1.99, 2.81, 19.29], [0.0, 2.81, 19.29], [2.0, 1.4, 20.67], [2.0, 4.22, 20.67], [0.02, 2.81, 22.07], [2.01, 0.0, 22.08], [7.96, -0.0, 22.07], [2.02, 4.23, 23.43], [2.02, 1.39, 23.43], [7.95, 0.08, 24.78], [2.06, 2.8, 24.82], [0.12, 2.81, 24.69], [2.15, 4.52, 25.93], [1.99, 9.73, 6.81], [7.95, 5.52, 7.83], [1.99, 8.53, 8.17], [7.94, 8.25, 8.16], [1.98, 6.94, 9.35], [1.98, 9.78, 9.58], [7.95, 8.4, 10.88], [1.99, 5.61, 10.84], [7.95, 5.62, 10.86], [1.99, 9.83, 12.26], [1.99, 7.02, 12.26], [0.0, 5.62, 13.67], [1.99, 8.43, 13.67], [0.0, 8.43, 13.67], [1.99, 7.02, 15.07], [1.99, 9.83, 15.07], [0.0, 8.43, 16.48], [1.99, 5.62, 16.48], [0.0, 5.62, 16.48], [1.99, 9.83, 17.88], [1.99, 7.02, 17.88], [0.0, 5.62, 19.29], [1.99, 8.43, 19.29], [0.0, 8.43, 19.29], [1.99, 7.03, 20.71], [1.99, 9.82, 20.71], [7.94, 8.43, 22.1], [2.01, 5.61, 22.08], [7.96, 5.62, 22.07], [2.0, 9.88, 23.6], [2.0, 6.98, 23.59], [7.96, 5.53, 24.78], [1.97, 8.43, 24.93], [7.92, 8.43, 24.74], [2.14, 1.07, 25.93], [5.96, 4.11, 6.81], [3.97, 11.14, 7.83], [5.96, 2.91, 8.17], [3.97, 2.63, 8.16], [5.96, 1.32, 9.35], [5.96, 4.16, 9.58], [3.97, 2.78, 10.88], [5.96, 11.23, 10.84], [3.97, 0.01, 10.86], [5.96, 4.21, 12.26], [5.96, 1.4, 12.26], [3.97, 0.0, 13.67], [5.96, 2.81, 13.67], [3.97, 2.81, 13.67], [5.96, 1.4, 15.07], [5.96, 4.21, 15.07], [3.97, 2.81, 16.48], [5.96, 0.0, 16.48], [3.97, 0.0, 16.48], [5.96, 4.21, 17.88], [5.96, 1.4, 17.88], [3.97, 0.0, 19.29], [5.96, 2.81, 19.29], [3.97, 2.81, 19.29], [5.96, 1.41, 20.7], [5.96, 4.21, 20.7], [3.99, 2.81, 22.07], [5.97, 11.23, 22.09], [3.99, 11.23, 22.08], [5.98, 4.24, 23.58], [5.98, 1.37, 23.57], [4.03, 11.23, 24.87], [5.95, 2.81, 24.93], [3.96, 2.81, 24.67], [5.91, 6.69, 26.0], [5.96, 9.73, 6.81], [3.97, 5.52, 7.83], [5.96, 8.53, 8.17], [3.97, 8.25, 8.16], [5.96, 6.94, 9.35], [5.96, 9.78, 9.58], [3.97, 8.4, 10.88], [5.96, 5.61, 10.84], [3.97, 5.62, 10.86], [5.96, 9.83, 12.26], [5.96, 7.02, 12.26], [3.97, 5.62, 13.67], [5.96, 8.43, 13.67], [3.97, 8.43, 13.67], [5.96, 7.02, 15.07], [5.96, 9.83, 15.07], [3.97, 8.43, 16.48], [5.96, 5.62, 16.48], [3.97, 5.62, 16.48], [5.96, 9.83, 17.88], [5.96, 7.02, 17.88], [3.97, 5.62, 19.29], [5.96, 8.43, 19.29], [3.97, 8.43, 19.29], [5.96, 7.02, 20.68], [5.96, 9.83, 20.68], [3.99, 8.43, 22.12], [5.97, 5.63, 22.09], [3.99, 5.63, 22.08], [5.97, 9.85, 23.5], [5.97, 7.0, 23.5], [4.02, 5.62, 24.87], [5.99, 8.42, 24.94], [4.02, 8.42, 24.8], [5.9, 10.15, 26.0], [6.96, 2.78, 37.91], [2.93, 0.9, 37.88], [0.52, 0.91, 38.04], [5.28, 0.91, 37.3], [3.16, 2.78, 36.49], [7.84, 2.78, 35.77], [5.42, 2.78, 35.52], [1.39, 0.91, 35.51], [3.06, 2.79, 34.02], [7.02, 0.9, 33.97], [4.63, 0.91, 33.88], [1.4, 0.92, 33.13], [7.27, 2.77, 32.42], [4.07, 2.78, 31.65], [1.7, 2.79, 31.58], [5.62, 0.9, 31.52], [7.31, 2.77, 30.06], [3.32, 0.86, 29.96], [0.92, 0.93, 29.77], [5.63, 0.91, 29.04], [3.6, 2.78, 28.09], [0.3, 2.78, 27.63], [5.92, 2.78, 27.63], [1.92, 0.99, 27.57], [6.96, 6.53, 37.91], [2.93, 4.65, 37.88], [0.52, 4.66, 38.04], [5.28, 4.65, 37.3], [3.16, 6.53, 36.49], [7.84, 6.53, 35.77], [5.42, 6.53, 35.52], [1.39, 4.66, 35.51], [3.06, 6.53, 34.02], [7.02, 4.65, 33.97], [4.63, 4.66, 33.88], [1.4, 4.66, 33.13], [7.27, 6.52, 32.42], [4.07, 6.52, 31.68], [1.67, 6.55, 31.59], [5.62, 4.65, 31.52], [7.34, 6.5, 30.04], [3.32, 4.72, 29.96], [0.91, 4.61, 29.77], [5.63, 4.66, 29.04], [3.62, 6.56, 28.19], [0.48, 6.55, 27.74], [6.04, 6.57, 27.63], [1.92, 4.56, 27.57], [6.96, 10.27, 37.91], [2.93, 8.4, 37.88], [0.52, 8.4, 38.04], [5.28, 8.4, 37.3], [3.16, 10.27, 36.49], [7.84, 10.27, 35.77], [5.42, 10.27, 35.52], [1.39, 8.4, 35.51], [3.06, 10.28, 34.02], [7.02, 8.39, 33.97], [4.63, 8.4, 33.88], [1.4, 8.41, 33.13], [7.27, 10.26, 32.42], [4.07, 10.27, 31.68], [1.67, 10.28, 31.59], [5.66, 8.39, 31.55], [7.34, 10.27, 30.04], [3.34, 8.41, 30.07], [0.94, 8.39, 29.84], [5.62, 8.4, 29.08], [3.62, 10.24, 28.19], [0.48, 10.25, 27.74], [6.04, 10.24, 27.63], [1.99, 8.4, 27.66]], "largest_force_eV_per_A": 0.025}, "notes_on_the_results": {"warnings": ["KMgH₃'s bare levels, and so the dipole, are those of its partly filled plane, and may be far from a real surface's. So may the line-up, where the crystals hardly bond.", "The joined cell has rearranged, moving an atom of H in KMgH₃ by 2.5 Å, and another search could end elsewhere."]}, "run_times": ["structure search with the learned potential PET-MAD and D3 (212 atoms): 467 s on 16 vCPUs (AMD EPYC).", "r²SCAN+rVV10 potentials and edges of a bulk crystal in our DFT code (5 atoms): 7 s on 16 vCPUs (AMD EPYC).", "HSE06 band edges of a bulk crystal in our DFT code (5 atoms): 4 s on 16 vCPUs (Intel Xeon).", "r²SCAN+rVV10 relaxation of a slab in our DFT code, 3 runs (72 to 212 atoms): 59 to 369 s each on 16 vCPUs (Intel Xeon).", "r²SCAN+rVV10 single point of a slab in our DFT code, 3 runs (72 to 212 atoms): 81 to 500 s each on 16 vCPUs (Intel Xeon)."]}